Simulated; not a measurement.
{"material": "Fm-3m PbTe(100) on R-3m YOF(0001)", "family": "junctions of semiconductors and insulators", "design": {"substrate": "YOF", "film": "PbTe", "fit": 1}, "method": "One abrupt interface between two stoichiometric slabs in vacuum, at 0 K, with the film strained to the substrate. Indices are on the axes of each space group's standard setting. Each crystal was relaxed beforehand in r²SCAN+rVV10 in VASP. The learned potential PET-MAD ranked its faces and endings, and with D3 chose the arrangement, and but for magnetic metals and some other magnets set the film's thinning and inner displacements and each slab's far face, which DFT holds as they are. r²SCAN+rVV10 in our DFT code (PAW, 480 eV, dipole correction) relaxed up to 6 Å on each side of the interface, and the same atoms of each slab alone, for up to three pairs of endings. The values are those of the pair with the highest work of separation less the cost of its two cuts, which is the potential's less what the bare slabs gain in DFT. Band edges are those of the unstrained bulk crystals in HSE06, plus any spin–orbit shift, lined up by the atoms' potentials in each slab's middle, and followed to the interface along any field there. The spin–orbit shifts of PbTe are HSE06's own, on that build. They're how far the whole zone's edges move, against the mean potential, when the coupling is turned on. The spin–orbit shifts of YOF are from r²SCAN in VASP.", "check_against_measurements": {"summary": "The valence offsets were compared with published measurements on 103 pairs, whatever face was measured, and the conduction offsets on 40, many of them derived from measured gaps. They were 0.91 and 0.93 eV off (root mean square). Half of the valence offsets were within 0.38 eV, but 19 missed by over 1 eV, and the worst by 3.9 eV. Sorted afterwards, those with a face that is said to be made neutral by a partly filled plane, or with a warning of a field, did no better than predicting no change, and those with a gap of over 6 eV were about 1.2 eV off. The work and the dipole are unchecked. About a fifth of the library was added after this comparison: most of its magnets, ordered alloys and semimetals, every crystal of over 24 atoms, and those with Pr, Nd or a noble gas.", "properties": {"valence offset": {"bar": "missed, with a mean error in a change of 0.92 eV, against a bar of 0.35 and 1.76 for predicting no change", "least_change_taken_as_resolved": "0.95 eV"}, "conduction offset": {"bar": "missed, with a mean error in a change of 0.70 eV, against a bar of 0.35 and 1.42 for predicting no change", "least_change_taken_as_resolved": "0.95 eV"}}}, "known_limit": "Our DFT code often warns that a k-mesh, which is shifted off Γ, lacks the crystal's symmetry. For 107 bulk crystals with that warning, the HSE06 gaps were within 0.1 eV of VASP's. Its effect on the slabs is untested.", "warnings": ["Nothing tests how far the two crystals would react in time, or whether this interface could be grown. Other faces, endings or oxygen contents can give very different values."], "caution": "Some of these results are doubtful; see the notes after them.", "substrate": {"formula": "YOF", "space_group": "R-3m", "lattice_lengths_A": [3.786, 3.786, 18.832], "face": "(0001)", "cells_in_the_ending": 1, "outer_planes_before_relaxing": "F, Y at 1.0 Å, O at 1.6 Å", "on_the_relaxed_bare_face": "each element's outermost atom lies at a depth of 0.0 Å for F, 1.1 Å for Y and 1.6 Å for O", "hse06_gap_eV": 6.66, "r2scan_rvv10_gap_without_spin_orbit_coupling_eV": 5.47, "spin_orbit_coupling_included": true, "bare_ionisation_energy_eV": 7.53, "bare_electron_affinity_eV": 0.87}, "film": {"formula": "PbTe", "space_group": "Fm-3m", "lattice_lengths_A": [6.508, 6.508, 6.508], "face": "(100)", "cells_in_the_ending": 1, "outer_planes_before_relaxing": "PbTe, PbTe at 3.3 Å", "on_the_relaxed_bare_face": "each element's outermost atom lies at a depth of 0.0 Å for Te and 0.2 Å for Pb", "note": "The lattice lengths are the unstrained crystal's, and the bare levels the strained film's.", "hse06_gap_eV": 0.2, "r2scan_rvv10_gap_without_spin_orbit_coupling_eV": 1.03, "spin_orbit_coupling_included": true, "bare_ionisation_energy_eV": 4.66, "bare_electron_affinity_eV": 4.46}, "fit": "3 cells of PbTe(100) on 5 of YOF(0001), with [001] along [10-10], in 62.1 Å² and 132 atoms; the film is strained by +0.8% and −3.0% in the plane and +0.3% along its normal", "values": {"valence_offset_eV": 2.96, "conduction_offset_eV": -3.5, "work_of_separation_J_per_m2": 0.31, "shortest_distance_across_A": 2.92, "interface_dipole_eV": 0.09, "alignment": "straddling (type I), with the lower conduction edge in PbTe and the higher valence edge in PbTe"}, "standard_errors": {}, "definitions": {"valence_offset_eV": "The film's valence edge less the substrate's.", "conduction_offset_eV": "The film's conduction edge less the substrate's.", "work_of_separation_J_per_m2": "The energy to part the interface into two relaxed slabs, with the film still strained.", "shortest_distance_across_A": "The shortest distance between an atom of the substrate and one of the film.", "interface_dipole_eV": "How far joining raises the film's levels against the substrate's, from where a common vacuum level puts them."}, "search": ["the learned potential PET-MAD, with D3's dispersion, relaxed 32 placings, and has a work of separation of 0.41 J/m² for this one", "YOF ends, before relaxing and in one cell of its face, in F, Y at 1.0 Å, O at 1.6 Å", "PbTe ends, before relaxing and in one cell of its face, in PbTe, PbTe at 3.3 Å"], "other_endings": [], "bonding": "shortest distance across 2.92 Å (Pb–F, the film's atom first); contacts within 1.17 times their covalent radii and 0.7 Å of both atoms' shortest: Te–Y 1.6 per nm² at 3.82 Å", "structure": {"cell_A": [[0.0, 6.558, 0.0], [-9.465, -3.279, 0.0], [0.0, 0.0, 53.76]], "symbols": "F Y O O Y F F Y O O Y F F Y O O Y F F Y O O Y F F Y O O Y F F Y O O Y F F Y O O Y F F Y O O Y F F Y O O Y F F Y O O Y F F Y O O Y F F Y O O Y F F Y O O Y F F Y O O Y F F Y O O Y F Pb Te Pb Te Pb Te Pb Te Pb Te Pb Te Pb Te Pb Te Pb Te Pb Te Pb Te Pb Te Pb Te Pb Te Pb Te Pb Te Pb Te Pb Te Pb Te Pb Te Pb Te", "substrate_atoms": 90, "positions_from_the_learned_potential_A": [[-5.68, 1.1, 6.95], [-7.57, 2.19, 8.02], [-7.57, 0.0, 8.59], [-7.57, 2.19, 10.27], [-0.0, 0.0, 10.84], [-5.68, 1.09, 11.89], [-5.68, 3.28, 13.25], [-5.68, 1.09, 14.3], [-7.57, 2.19, 14.85], [-5.68, 1.09, 16.57], [-7.57, 2.19, 17.13], [-7.57, 0.0, 18.17], [-7.56, 2.19, 19.57], [-9.46, -3.27, 20.57], [-5.68, 1.1, 21.19], [-5.68, 3.27, 22.92], [-5.68, 1.09, 23.46], [-7.68, 2.17, 24.58], [-1.89, 1.1, 6.95], [-3.79, 2.19, 8.02], [-3.78, 0.0, 8.59], [-3.79, 2.19, 10.27], [-5.68, 3.28, 10.84], [-1.89, 1.09, 11.89], [-1.89, 3.28, 13.25], [-1.89, 1.09, 14.3], [-3.79, 2.19, 14.85], [-1.89, 1.09, 16.57], [-3.79, 2.19, 17.13], [-3.79, 0.0, 18.17], [-3.79, 2.19, 19.57], [-5.68, 3.28, 20.61], [-1.91, 1.08, 21.15], [-1.91, 3.29, 22.82], [-1.89, 1.1, 23.36], [-3.68, 2.18, 24.57], [-3.78, 4.38, 6.95], [-5.68, -1.09, 8.02], [-5.68, 3.28, 8.59], [-5.68, -1.09, 10.27], [-7.57, 0.0, 10.84], [-3.79, 4.37, 11.89], [-3.79, -0.0, 13.25], [-3.79, 4.37, 14.3], [-5.68, -1.09, 14.85], [-3.79, 4.37, 16.57], [-5.68, -1.09, 17.13], [-5.68, 3.28, 18.17], [-5.68, -1.08, 19.57], [-7.56, -0.0, 20.59], [-3.81, 4.37, 21.18], [-3.82, -0.0, 22.89], [-3.76, 4.37, 23.42], [-5.68, -1.16, 24.66], [-7.57, -2.18, 6.95], [-9.46, -1.09, 8.02], [-9.46, 3.28, 8.59], [-9.46, -1.09, 10.27], [-1.89, 3.28, 10.84], [-7.57, -2.19, 11.89], [-7.57, -0.0, 13.25], [-7.57, -2.19, 14.3], [-9.47, -1.09, 14.85], [-7.57, -2.19, 16.57], [-9.47, -1.09, 17.13], [-9.47, -3.28, 18.17], [-9.46, -1.1, 19.57], [-1.9, 3.28, 20.57], [-7.56, -2.18, 21.18], [-7.54, -0.01, 22.89], [-7.6, -2.19, 23.42], [-0.06, 2.23, 24.43], [-9.46, 1.1, 6.95], [-1.89, 5.46, 8.02], [-1.89, 3.28, 8.59], [-1.89, 5.47, 10.27], [-3.79, 0.0, 10.84], [-9.47, 1.09, 11.89], [-0.0, 6.56, 13.25], [-9.47, 1.09, 14.3], [-1.89, 5.46, 14.85], [-0.0, 4.37, 16.57], [-1.89, 5.46, 17.13], [-1.89, 3.28, 18.17], [-1.9, 5.46, 19.57], [-3.81, -0.0, 20.59], [-9.45, 1.09, 21.15], [-9.45, -3.27, 22.82], [-0.01, 4.38, 23.36], [-1.84, 5.51, 24.42], [-5.65, -1.92, 46.63], [-5.65, 1.34, 46.81], [-5.64, 1.34, 43.67], [-5.64, -1.95, 43.56], [-5.65, -1.94, 40.28], [-5.65, 1.34, 40.28], [-5.65, 1.34, 37.02], [-5.65, -1.94, 37.02], [-5.65, -1.94, 33.75], [-5.65, 1.34, 33.75], [-5.65, 1.34, 30.44], [-5.65, 4.6, 30.48], [-5.65, -1.74, 27.27], [-5.65, 1.36, 27.31], [-2.5, 1.36, 46.63], [-2.5, 4.62, 46.81], [-2.49, 4.62, 43.67], [-2.49, 1.33, 43.56], [-2.49, 1.34, 40.28], [-2.49, 4.62, 40.28], [-2.49, 4.62, 37.02], [-2.49, 1.34, 37.02], [-2.49, 1.34, 33.75], [-2.49, 4.62, 33.75], [-2.51, 4.56, 30.39], [-2.49, 1.27, 30.41], [-2.53, 1.5, 27.29], [-2.51, 4.56, 27.32], [-8.81, 1.36, 46.63], [-8.81, -1.94, 46.81], [-8.8, -1.94, 43.67], [-8.8, 1.33, 43.56], [-8.8, 1.34, 40.28], [-8.8, -1.94, 40.28], [-8.8, -1.94, 37.02], [-8.8, 1.34, 37.02], [-8.8, 1.34, 33.75], [-8.8, -1.94, 33.75], [-8.79, -1.99, 30.4], [-8.81, 1.27, 30.42], [-8.77, 1.5, 27.28], [-8.79, -1.99, 27.32]], "relaxed_positions_A": [[-5.68, 1.1, 6.95], [-7.57, 2.19, 8.02], [-7.57, 0.0, 8.59], [-7.57, 2.19, 10.27], [-0.0, 0.0, 10.84], [-5.68, 1.09, 11.89], [-5.68, 3.28, 13.25], [-5.68, 1.09, 14.3], [-7.57, 2.19, 14.85], [-5.68, 1.09, 16.57], [-7.57, 2.19, 17.13], [-7.57, 0.0, 18.17], [-7.56, 2.19, 19.54], [-9.46, -3.27, 20.57], [-5.68, 1.11, 21.17], [-5.68, 3.27, 22.88], [-5.68, 1.1, 23.46], [-7.65, 2.18, 24.48], [-1.89, 1.1, 6.95], [-3.79, 2.19, 8.02], [-3.78, 0.0, 8.59], [-3.79, 2.19, 10.27], [-5.68, 3.28, 10.84], [-1.89, 1.09, 11.89], [-1.89, 3.28, 13.25], [-1.89, 1.09, 14.3], [-3.79, 2.19, 14.85], [-1.89, 1.09, 16.57], [-3.79, 2.19, 17.13], [-3.79, 0.0, 18.17], [-3.79, 2.19, 19.54], [-5.68, 3.28, 20.6], [-1.9, 1.09, 21.13], [-1.91, 3.3, 22.79], [-1.89, 1.11, 23.36], [-3.7, 2.19, 24.48], [-3.78, 4.38, 6.95], [-5.68, -1.09, 8.02], [-5.68, 3.28, 8.59], [-5.68, -1.09, 10.27], [-7.57, 0.0, 10.84], [-3.79, 4.37, 11.89], [-3.79, 0.0, 13.25], [-3.79, 4.37, 14.3], [-5.68, -1.09, 14.85], [-3.79, 4.37, 16.57], [-5.68, -1.09, 17.13], [-5.68, 3.28, 18.17], [-5.68, -1.08, 19.54], [-7.55, 0.0, 20.59], [-3.8, 4.38, 21.16], [-3.81, 0.0, 22.85], [-3.77, 4.37, 23.41], [-5.68, -1.15, 24.56], [-7.57, -2.18, 6.95], [-9.46, -1.09, 8.02], [-9.46, 3.28, 8.59], [-9.46, -1.09, 10.27], [-1.89, 3.28, 10.84], [-7.57, -2.19, 11.89], [-7.57, 0.0, 13.25], [-7.57, -2.19, 14.3], [-9.47, -1.09, 14.85], [-7.57, -2.19, 16.57], [-9.47, -1.09, 17.13], [-9.47, -3.28, 18.17], [-9.46, -1.09, 19.54], [-1.9, 3.29, 20.57], [-7.56, -2.18, 21.16], [-7.55, 0.0, 22.86], [-7.59, -2.18, 23.42], [-0.05, 2.24, 24.37], [-9.46, 1.1, 6.95], [-1.89, 5.46, 8.02], [-1.89, 3.28, 8.59], [-1.89, 5.47, 10.27], [-3.79, 0.0, 10.84], [-9.47, 1.09, 11.89], [0.0, 6.56, 13.25], [-9.47, 1.09, 14.3], [-1.89, 5.46, 14.85], [0.0, 4.37, 16.57], [-1.89, 5.46, 17.13], [-1.89, 3.28, 18.17], [-1.9, 5.46, 19.54], [-3.8, 0.0, 20.59], [-9.45, 1.09, 21.13], [-9.45, -3.26, 22.8], [-0.01, 4.39, 23.36], [-1.85, 5.52, 24.37], [-5.65, -1.99, 46.65], [-5.65, 1.27, 46.83], [-5.64, 1.27, 43.69], [-5.64, -2.02, 43.58], [-5.65, -2.01, 40.3], [-5.65, 1.27, 40.3], [-5.65, 1.27, 37.04], [-5.65, -2.01, 37.04], [-5.65, -2.01, 33.77], [-5.65, 1.27, 33.77], [-5.65, 1.26, 30.45], [-5.65, 4.52, 30.5], [-5.65, -1.87, 27.38], [-5.65, 1.24, 27.27], [-2.49, 1.29, 46.65], [-2.49, 4.55, 46.83], [-2.49, 4.55, 43.69], [-2.49, 1.26, 43.58], [-2.49, 1.27, 40.3], [-2.49, 4.55, 40.3], [-2.49, 4.55, 37.04], [-2.49, 1.27, 37.04], [-2.49, 1.27, 33.77], [-2.49, 4.55, 33.77], [-2.5, 4.5, 30.42], [-2.49, 1.2, 30.47], [-2.52, 1.38, 27.4], [-2.5, 4.46, 27.3], [-8.8, 1.29, 46.65], [-8.8, -2.01, 46.83], [-8.8, -2.01, 43.69], [-8.8, 1.26, 43.58], [-8.8, 1.27, 40.3], [-8.8, -2.01, 40.3], [-8.8, -2.01, 37.04], [-8.8, 1.27, 37.04], [-8.8, 1.27, 33.77], [-8.8, -2.01, 33.77], [-8.79, -2.05, 30.43], [-8.8, 1.21, 30.47], [-8.77, 1.38, 27.39], [-8.79, -2.09, 27.3]], "largest_force_eV_per_A": 0.051}, "notes_on_the_results": {"warnings": ["Spin–orbit coupling may close or invert PbTe's gap, so its edges may be out by a few tenths of an eV.", "The comparison with measurements had no search of the whole zone, and took every spin–orbit shift from r²SCAN, so it doesn't test how the edges of PbTe are found here."]}, "run_times": ["structure search with the learned potential PET-MAD and D3 (132 atoms): 263 s on 16 vCPUs (AMD EPYC).", "r²SCAN+rVV10 potentials and edges of a bulk crystal in our DFT code, 2 runs (2 to 6 atoms): 8 to 11 s each on 16 vCPUs (AMD EPYC, Intel Xeon).", "HSE06 band edges of a bulk crystal in our DFT code, 2 runs (2 to 6 atoms): 7 to 9 s each on 16 vCPUs (AMD EPYC).", "r²SCAN+rVV10 relaxation of a slab in our DFT code, 3 runs (42 to 132 atoms): 31 to 623 s each on 16 vCPUs (Intel Xeon).", "r²SCAN+rVV10 single point of a slab in our DFT code, 3 runs (42 to 132 atoms): 28 to 171 s each on 16 vCPUs (Intel Xeon).", "HSE06 band edges of YOF, at listed points and over the zone, in our DFT code (6 atoms): 13 s on 16 vCPUs (AMD EPYC).", "HSE06 band edges of PbTe, at listed points and over the zone, in our DFT code (2 atoms): 8 s on 16 vCPUs (AMD EPYC).", "HSE06 band edges of PbTe over the zone, without and with spin–orbit coupling, each started from r²SCAN, in our DFT code (2 atoms): 23 s on 16 vCPUs (Intel Xeon)."]}